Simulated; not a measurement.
{"property": "nucleation of a metal on a surface: a small cluster, flat against heaped", "metal": "Cu", "atoms": 6, "substrate": "bare cubic TaN(100), distorted", "series": ["Cu clusters on bare cubic TaN(100), distorted, by the number of atoms", "Clusters of 6 atoms on bare cubic TaN(100), distorted, by the metal", "Clusters of 6 Cu atoms, by the substrate"], "slab": "The slab was cut from the bulk crystal, with 3 atomic layers. The lowest is held at the bulk's places. Its cell has 96 atoms. Real cubic TaN has vacancies. This perfect, thin slab distorts, which in r²SCAN+rVV10 lifts one top N in four and lowers the energy by about 0.17 eV for each top Ta. That pattern is this cell's, not a measured one, and another functional or an adsorbate can change it. ", "method": "Plane-wave PAW DFT, with a dipole correction, a 3×3 k-mesh and 0.15 eV of Gaussian smearing, from which the energies are extrapolated to none. PBEsol (cutoff 510 eV) chose the structures. r²SCAN+rVV10 (510 eV) and RPBE (510 eV) relaxed those again wherever they give a value, with no wider search. All are on r²SCAN+rVV10's lattice. In the DFT code each final energy had a search for lower electronic states with collinear spins, which doesn't try every magnetic order. There is no spin–orbit, zero-point or thermal term, and no vibrations were calculated. The free atom is in each method's lowest state, which needn't be the real atom's.", "search": "The learned potentials PET-MAD-S v1.6.0 and PET-OMat-S v1.0.0 (with D3) and a third one relaxed 490 random, grown and altered starts, and any that split or came within 4.3 Å of its periodic image was dropped. PBEsol at 450 eV on a 2×2 k-mesh shifted off Γ began to relax 22 of their low structures, and went on with 8, of which 3 had the full settings. A potential also chose some of the relaxations' steps, but every structure here ends on DFT's own forces (at most 0.06 eV/Å, or 0.08 in the other relaxed methods). In r²SCAN+rVV10 and RPBE the lone adatom is a lower one, at another site or spin than the one that is printed, from a separate search for its diffusion in the same cell. The clusters had no such search, so that is left out of the agreement on the binding's sign.", "definitions": "A cluster is heaped if an atom sits on top of others, or stands over 1.2 Å above one and clearly further from the slab, so an upright one counts. Any other is called flat, and can be tilted, puckered or even three-dimensional. Either may be a saddle. One under which a bond of the slab has parted counts apart, as reacted. Reactions, alloying and defects weren't searched for. But for their difference, the energies are of the lower of flat and heaped, and a positive binding is a gain.", "known_errors": "This method missed our own marks against measurements. In r²SCAN+rVV10, dimers' binding on metals had a median error of 47% (0.09 eV; always guessing the measured median gives 34%), too strong in 6 of 14, with the right sign in 10 of 11 changes over 0.1 eV. Lone atoms' binding, nearly all on metals, had a median error of 26% (0.53 eV; always guessing the measured median gives 15%), too strong in 21 of 26, with the right sign in 48 of 62 changes over 0.1 eV. Whether the flat cluster of six is the lower gave the observed wetting in 50 of 59 pairs, and wrongly said 'wets' in 9 and 'does not wet' in 0, while guessing that metals alone are wetted gets 50. No nitride, silica or passivated face was among these. A search of twice the effort from another seed, on 25 random pairs of this sort, ended over 0.1 eV lower for 8 of 129 structures and as much higher for 1 (by at most 1.2 eV, or 11% of that one's binding against free atoms). It found 6 forms that the first hadn't, and missed 3. With a denser mesh (and a metal one layer thicker) or a wider sheet, the binding per atom of 12 clusters of four against free atoms moved by at most 0.09 eV (2%). Heaped less flat moved by at most 0.11 eV (10% of its mean size), but for one case whose new search missed the lowest heap, by 2.0 eV.", "doubts": ["Some of these results are doubtful; see the notes after them."], "note": "Its flat form's atoms differ in height by 0.8 Å, so that form isn't a level layer.", "energies_eV": {"heaped less flat, for the whole cluster (positive if flat is lower)": {"PBEsol": -0.13, "r²SCAN+rVV10": -0.11, "RPBE": -0.02}, "binding per atom, against lone adatoms": {"PBEsol": 0.85, "r²SCAN+rVV10": 0.8, "RPBE": 0.53}, "binding of the last atom, against a lone adatom": {"PBEsol": 1.28, "r²SCAN+rVV10": 1.25, "RPBE": 0.76}, "energy per atom over the bulk metal": {"PBEsol": 0.84, "r²SCAN+rVV10": 0.88, "RPBE": 0.74}, "binding per atom, against free atoms": {"PBEsol": 3.24, "r²SCAN+rVV10": 3.25, "RPBE": 2.3}, "binding against two clusters, of 4 and 2 atoms": {"PBEsol": 1.18, "r²SCAN+rVV10": 1.22, "RPBE": 0.98}, "binding against two clusters, of 3 and 3 atoms": {"PBEsol": 1.28, "r²SCAN+rVV10": 1.38, "RPBE": 1.22}}, "agreement_on_the_sign": {"heaped less flat, for the whole cluster (positive if flat is lower)": "too close to tell, as a value is within 0.05 eV of zero"}, "structures_in_PBEsol": {"surface_cell_ang": [[12.41, 0.0], [0.0, 12.41]], "flat": {"shape": "three-dimensional", "raised_atoms": 0, "distances_between_neighbours_ang": [2.36, 2.36, 2.37, 2.37, 2.44, 2.44, 2.44, 2.48, 2.48], "each_atom's_nearest_in_the_slab_ang": ["Ta 2.69", "N 1.98", "N 2.00", "Ta 2.69", "N 2.09", "N 1.98"], "heights_over_the_clean_slab's_highest_atom_but_H_ang": [2.37, 1.55, 1.6, 2.37, 1.67, 1.55], "largest_move_of_a_slab_atom_but_H_ang": 0.4, "bader_charge_e": -0.52, "atoms'_Hirshfeld_moments_muB": [0.0, 0.0, 0.0, 0.0, 0.0, 0.0], "moment_of_the_cell_muB": 0.0, "work_function_eV": 4.03, "binding_within_the_cluster_lifted_off_and_frozen_eV": 12.39, "binding_of_that_frozen_cluster_to_the_slab_eV": 6.89, "distance_to_its_periodic_image_ang": 7.5, "atoms_from_its_middle_ang": ["Cu 0.62 1.22 0.52", "Cu -1.21 2.47 -0.30", "Cu -1.34 0.00 -0.26", "Cu 0.62 -1.22 0.52", "Cu 2.52 0.00 -0.18", "Cu -1.21 -2.47 -0.30"], "nearest_slab_atoms_ang": ["N -1.23 3.19 -2.14", "N -1.23 -3.19 -2.14", "N -1.14 0.00 -2.25", "N 1.89 0.00 -2.17", "Ta 0.51 -1.66 -2.13", "Ta 0.51 1.66 -2.13", "Ta -2.86 1.46 -2.17", "Ta -2.86 -1.46 -2.17", "Ta 3.43 1.59 -2.18", "Ta 3.43 -1.59 -2.18", "N 5.03 0.00 -2.12", "Ta 0.46 -4.60 -2.22", "Ta 0.46 4.60 -2.22", "N 2.02 -3.17 -1.87", "N 2.02 3.17 -1.87"]}, "heaped": {"shape": "three-dimensional", "raised_atoms": 1, "distances_between_neighbours_ang": [2.34, 2.35, 2.35, 2.37, 2.39, 2.4, 2.46, 2.5, 2.52, 2.52], "each_atom's_nearest_in_the_slab_ang": ["Ta 3.30", "N 1.97", "N 1.95", "N 1.98", "Ta 2.65", "N 1.99"], "heights_over_the_clean_slab's_highest_atom_but_H_ang": [2.88, 1.57, 1.53, 1.71, 2.33, 1.65], "largest_move_of_a_slab_atom_but_H_ang": 0.3, "bader_charge_e": -0.39, "atoms'_Hirshfeld_moments_muB": [0.0, 0.0, 0.0, 0.0, 0.0, 0.0], "moment_of_the_cell_muB": 0.0, "work_function_eV": 3.99, "binding_within_the_cluster_lifted_off_and_frozen_eV": 12.52, "binding_of_that_frozen_cluster_to_the_slab_eV": 6.89, "distance_to_its_periodic_image_ang": 8.6, "atoms_from_its_middle_ang": ["Cu -0.04 0.18 0.94", "Cu -1.26 1.74 -0.37", "Cu -1.71 -0.74 -0.41", "Cu 1.25 1.75 -0.24", "Cu 0.01 -2.21 0.38", "Cu 1.75 -0.71 -0.29"], "nearest_slab_atoms_ang": ["N -1.50 -1.03 -2.34", "N -1.62 2.19 -2.26", "N 1.72 2.20 -2.11", "N 1.52 -1.04 -2.24", "Ta 0.10 0.61 -2.33", "Ta 0.07 -2.71 -2.22", "Ta -3.20 0.53 -2.26", "Ta 3.11 0.55 -2.28", "Ta 0.09 3.58 -2.25", "Ta -3.19 -2.47 -2.30", "Ta 3.09 -2.53 -2.32", "N -4.72 -0.99 -1.96"]}}, "lone_adatom": {"binding_against_the_free_atom_eV": {"PBEsol": 2.39, "r²SCAN+rVV10": 2.46, "RPBE": 1.77}, "in_PBEsol": {"each_atom's_nearest_in_the_slab_ang": ["N 2.64, Ta 2.65, Ta 2.66, N 2.70"], "heights_over_the_clean_slab's_highest_atom_but_H_ang": [1.79], "largest_move_of_a_slab_atom_but_H_ang": 0.13, "bader_charge_e": -0.27, "atoms'_Hirshfeld_moments_muB": [0.0], "moment_of_the_cell_muB": 0.0, "work_function_eV": 3.57}}, "free_atom's_unpaired_electrons": {"PBEsol": 1.0, "r²SCAN+rVV10": 1.0, "RPBE": 1.0}, "bulk_metal_cohesive_energy_eV": {"PBEsol": 4.08, "r²SCAN+rVV10": 4.14, "RPBE": 3.04}, "clean_slab_in_PBEsol": {"work_function_eV": 3.39}, "other_runs": "Those of the lone adatom, the clean slab and the other references are in this pair's record of two atoms, and each smaller cluster's in its own.", "notes_on_the_results": {"doubts": ["The clean slab is magnetic in r²SCAN+rVV10, which may be an artefact, and the energies there include whatever of that magnetism the metal quenches."]}, "run_times": ["relaxations with a learned potential, and not DFT, 5 runs (102 atoms): 1 to 30 s each on one shared H100.", "search for a cluster's structures on the learned potential PET-MAD-S v1.6.0 (102 atoms): 530 s on 8 vCPUs (AMD EPYC).", "search for a cluster's structures on the learned potential PET-OMat-S v1.0.0 (102 atoms): 494 s on 8 vCPUs (AMD EPYC).", "PBEsol points of a first look at a cluster, in the DFT code, 7 runs (102 atoms): 122 to 159 s each on 8 vCPUs (AMD EPYC).", "PBEsol points of a first look at a cluster (first steps chosen on PET-MAD-S v1.6.0, corrected to them), in the DFT code, 8 runs (102 atoms): 147 to 218 s each on 8 vCPUs (AMD EPYC).", "PBEsol points of a first look at a cluster (first steps chosen on PET-OMat-S v1.0.0, corrected to them), in the DFT code, 7 runs (102 atoms): 142 to 184 s each on 8 vCPUs (AMD EPYC).", "PBEsol points that relax a cluster (first steps chosen on PET-OMat-S v1.0.0, corrected to them), in the DFT code (102 atoms): 212 s on 8 vCPUs (AMD EPYC).", "PBEsol points that relax a cluster, in the DFT code, 3 runs (102 atoms): 324 to 412 s each on 8 vCPUs (AMD EPYC).", "PBEsol points that relax a cluster (first steps chosen on PET-MAD-S v1.6.0, corrected to them), in the DFT code, 4 runs (102 atoms): 268 to 451 s each on 8 vCPUs (AMD EPYC).", "PBEsol points that relax a cluster, with the search for lower states (first steps chosen on PET-OMat-S v1.0.0, corrected to them), in the DFT code (102 atoms): 698 s on 32 vCPUs (AMD EPYC).", "PBEsol points that relax a cluster, with the search for lower states, in the DFT code, 2 runs (102 atoms): 635 to 1,047 s each on 32 vCPUs (AMD EPYC).", "r²SCAN+rVV10 points that relax a cluster, with the search for lower states, in the DFT code, 2 runs (102 atoms): 5,104 to 5,781 s each on 32 vCPUs (AMD EPYC, Intel Xeon).", "RPBE points that relax a cluster, with the search for lower states, in the DFT code, 2 runs (102 atoms): 1,545 to 2,637 s each on 32 vCPUs (AMD EPYC, Intel Xeon).", "PBEsol single points of a cluster lifted off its slab, with the search for lower states, in the DFT code, 2 runs (6 atoms): 20 to 24 s each on 8 vCPUs (AMD EPYC)."]}